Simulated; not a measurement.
{"series": "The wires of RhSi (MnP type) along [100]", "what_changes": "the diameter, and with it the cross-section's shape and any surplus element", "about": "These values are gathered from the members' own records, and the series may have further members that aren't given here. A pair of members is compared in the methods that have both. The methods disagree on it if two put it in opposite orders, each by more than any stated margin, and it's otherwise too close to tell if one is within that margin. Signs are counted likewise. A percentage is null where the mean size is within the margin. Agreement between methods doesn't show that they're right.", "quantities": [{"quantity": "the ballistic conductance per area along [100], in 1/(fΩ m²)", "methods_and_checks": ["Plane-wave DFT in VASP, for perfect, free-standing cuts through the crystal, relaxed in r²SCAN in their shortest repeat, and scaled to each other method's lattice. PBEsol+SOC has spin–orbit coupling. Sizes are nominal. The ballistic conductance counts the open channels at 300 K, and isn't a resistivity. It hasn't been checked against measurements."], "members": [{"member": "0.43 nm, of Rh3Si3", "note": "An atom moved by 0.9 Å from the ideal cut, so this has partly rebuilt itself, and may no longer have the named faces or the crystal's packing.", "r²SCAN": 0.524, "PBEsol": 0.528, "RPBE": 0.513, "PBEsol+SOC": 0.528}, {"member": "0.61 nm, of Rh6Si6", "note": "It has moments in r²SCAN, unlike the bulk in these runs. r²SCAN tends to overestimate a metal's moments, so they may be too large or spurious. The methods differ by over half on the largest moment, which is part of their spread. In r²SCAN two starts ended in different states of the spins, and this is the lowest that we found.", "r²SCAN": 0.547, "PBEsol": 0.653, "RPBE": 0.627, "PBEsol+SOC": 0.588}, {"member": "0.79 nm, of Rh10Si10", "note": "An atom moved by 1.6 Å from the ideal cut, so this has partly rebuilt itself, and may no longer have the named faces or the crystal's packing. In r²SCAN, PBEsol, RPBE and PBEsol+SOC it has a gap, so only thermal carriers conduct, and their number is very unsure, as these functionals usually underestimate gaps. The work function is then counted from within that gap. In r²SCAN two starts ended in different states of the spins. ", "r²SCAN": 0.0192, "PBEsol": 0.0303, "RPBE": 0.0284, "PBEsol+SOC": 0.0356}, {"member": "0.94 nm, of Rh14Si14", "note": "An atom moved by 1.3 Å from the ideal cut, so this has partly rebuilt itself, and may no longer have the named faces or the crystal's packing. In r²SCAN the conductance changes by over half within 0.1 eV of the chemical potential, so a small error in the levels would move it much.", "r²SCAN": 0.252, "PBEsol": 0.262, "RPBE": 0.246, "PBEsol+SOC": 0.255}], "agreement": {"margin": 0.004, "all methods": {"on_each_member's_sign": {"agree": 4, "disagree": 0}, "on_each_pair's_order": {"agree": 6, "disagree": 0}}, "PBEsol against r²SCAN": {"on_each_member's_sign": {"agree": 4, "disagree": 0}, "on_each_pair's_order": {"agree": 6, "disagree": 0}, "mean_difference": 0.0328, "mean_absolute_difference_as_percent_of_the_mean_size": 9.8, "mean_absolute_difference_in_changes_between_members_as_percent_of_their_mean_size": 16.6}, "RPBE against r²SCAN": {"on_each_member's_sign": {"agree": 4, "disagree": 0}, "on_each_pair's_order": {"agree": 6, "disagree": 0}, "mean_difference": 0.018, "mean_absolute_difference_as_percent_of_the_mean_size": 7.9, "mean_absolute_difference_in_changes_between_members_as_percent_of_their_mean_size": 15.5}, "PBEsol+SOC against r²SCAN": {"on_each_member's_sign": {"agree": 4, "disagree": 0}, "on_each_pair's_order": {"agree": 6, "disagree": 0}, "mean_difference": 0.0161, "mean_absolute_difference_as_percent_of_the_mean_size": 4.8, "mean_absolute_difference_in_changes_between_members_as_percent_of_their_mean_size": 6.8}}}, {"quantity": "the excess energy over the bulk and any surplus element, for the nominal surface, in J/m²", "methods_and_checks": ["Plane-wave DFT in VASP, for perfect, free-standing cuts through the crystal, relaxed in r²SCAN in their shortest repeat, and scaled to each other method's lattice. PBEsol+SOC has spin–orbit coupling. Sizes are nominal. The ballistic conductance counts the open channels at 300 K, and isn't a resistivity. It hasn't been checked against measurements."], "members": [{"member": "0.43 nm, of Rh3Si3", "note": "An atom moved by 0.9 Å from the ideal cut, so this has partly rebuilt itself, and may no longer have the named faces or the crystal's packing.", "r²SCAN": 2.06, "PBEsol": 2.23, "RPBE": 1.63}, {"member": "0.61 nm, of Rh6Si6", "note": "It has moments in r²SCAN, unlike the bulk in these runs. r²SCAN tends to overestimate a metal's moments, so they may be too large or spurious. The methods differ by over half on the largest moment, which is part of their spread. In r²SCAN two starts ended in different states of the spins, and this is the lowest that we found.", "r²SCAN": 2.16, "PBEsol": 2.31, "RPBE": 1.73}, {"member": "0.79 nm, of Rh10Si10", "note": "An atom moved by 1.6 Å from the ideal cut, so this has partly rebuilt itself, and may no longer have the named faces or the crystal's packing. In r²SCAN, PBEsol, RPBE and PBEsol+SOC it has a gap, so only thermal carriers conduct, and their number is very unsure, as these functionals usually underestimate gaps. The work function is then counted from within that gap. In r²SCAN two starts ended in different states of the spins. ", "r²SCAN": 2.1, "PBEsol": 2.24, "RPBE": 1.69}, {"member": "0.94 nm, of Rh14Si14", "note": "An atom moved by 1.3 Å from the ideal cut, so this has partly rebuilt itself, and may no longer have the named faces or the crystal's packing. In r²SCAN the conductance changes by over half within 0.1 eV of the chemical potential, so a small error in the levels would move it much.", "r²SCAN": 1.91, "PBEsol": 2.06, "RPBE": 1.54}], "agreement": {"margin": 0.03, "all methods": {"on_each_member's_sign": {"agree": 4, "disagree": 0}, "on_each_pair's_order": {"agree": 5, "disagree": 0, "too_close_to_tell": 1}}, "PBEsol against r²SCAN": {"on_each_member's_sign": {"agree": 4, "disagree": 0}, "on_each_pair's_order": {"agree": 5, "disagree": 0, "too_close_to_tell": 1}, "mean_difference": 0.153, "mean_absolute_difference_as_percent_of_the_mean_size": 7.4, "mean_absolute_difference_in_changes_between_members_as_percent_of_their_mean_size": 11.4}, "RPBE against r²SCAN": {"on_each_member's_sign": {"agree": 4, "disagree": 0}, "on_each_pair's_order": {"agree": 6, "disagree": 0}, "mean_difference": -0.41, "mean_absolute_difference_as_percent_of_the_mean_size": 19.9, "mean_absolute_difference_in_changes_between_members_as_percent_of_their_mean_size": 25.3}}}]}